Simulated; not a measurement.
{"property": "how strain changes a point defect's energies", "host": "β-Ga2O3", "formula": "Ga2O3", "defect": "Ca on a site of Ga paired with Fe on a site of Ga", "symbol": "Ca_Ga–Fe_Ga", "method": "Plane-wave PAW DFT, in a supercell of 170 sites with one k-point away from Γ, Gaussian smearing of 0.01 eV and no symmetry, at 0 K and without vibrations, dispersion or spin–orbit coupling. Each charge starts from its own lowest site, structure and spin, which a search of many sites, rebonded shapes and random moves had found in r²SCAN and HSE06, without strain and with an older build. HSE06 relaxed the atoms to 0.005 eV/Å without strain, and to 0.01 at each strain of the series. DD-r²SCAN and r²SCAN each moved the atoms again, without strain. Each method has its own lattice and elastic constants, and its cutoff's middle is 510 eV in HSE06, 570 eV in DD-r²SCAN and 570 eV in r²SCAN. DD-r²SCAN is a dielectric-dependent global hybrid on r²SCAN, whose 26.5% of exact exchange is the inverse of r²SCAN's optical permittivity. G₀W₀ gives only the slope of the host's gap, on r²SCAN's orbitals and lattice and among 4×2×2 k-points, and warned that its gap or screening isn't converged. Each relaxed cell was searched for lower electronic states, with an open shell's net spin held. A strained one starts from the unstrained structure and magnetic order, so another form may come lower under strain. Dipoles come from the stress less the perfect supercell's, averaged over the defect's own symmetry. Charged formation energies have Kumagai and Oba's correction, with r²SCAN's static permittivity and its slope in the strain. Their dipoles take the band edge's own slope, in place of the program's estimated offset.", "known_error": "Against measurements, and as a share of their mean size, HSE06 missed the volumes of 12 dopants in Si, Ge, GaAs and diamond by 20% on average, the pressure shifts of 16 levels in Si, Ge, GaAs and InP by 19%, and the traceless dipoles of 6 defects in Si and diamond by 26%, with every clear sign right. Most of those levels' shifts are largely the band's own. No other host was checked, and so no oxide or nitride.", "definitions": "Strain and stress are positive in tension. The conventional cell's a lies along x and its b in the plane of x and y, and tensors are listed as xx, yy, zz, yz, xz and xy. The elastic dipole is minus the formation energy's slope in the strain, with the atoms' chemical potentials fixed. The relaxation volume is that energy's slope in the pressure, where 1 Å³ is 6.24 meV/GPa. It's the crystal's change of volume at a fixed number of sites. An atom's listed neighbours are only its nearest, and may leave out bonds that are over about a tenth longer. A charged defect's values depend on where its electrons go, and have the Fermi level tied to the valence band's top unless they name the conduction band. Where a strain splits either edge, dipoles and slopes take its mean, while the series takes the highest valence state and the lowest conduction one. Under biaxial strain the crystal is a film on the named plane with a free face, and under uniaxial stress a bar along the named direction with free sides, both by linear elasticity. The values hold only for the printed form and its copies under the host's symmetry. Any form on an unlike site or along an unlike bond wasn't strained, though it can lie close in energy and have slopes of the other sign.", "notes": ["All the methods share a supercell and k-point that needn't have the host's symmetry. Where an unpaired electron has nearly equal orbitals to choose from, that can pick one or turn the dipole."], "host_crystal": {"space_group": "C2/m", "a_b_c_Å": {"HSE06": [12.279, 3.042, 5.808], "DD-r²SCAN": [12.163, 3.017, 5.77], "r²SCAN": [12.256, 3.04, 5.809]}, "β_in_HSE06_degrees": 103.8, "volume_per_atom_Å3": {"HSE06": 10.53, "DD-r²SCAN": 10.28, "r²SCAN": 10.51}, "bulk_modulus_GPa": {"HSE06": 181, "DD-r²SCAN": 197, "r²SCAN": 181}, "elastic_constants_in_HSE06_GPa": {"C11": 246, "C12": 127, "C13": 135, "C15": -19, "C22": 357, "C23": 81, "C25": 14, "C33": 358, "C35": 8, "C44": 52, "C46": 18, "C55": 76, "C66": 99}, "band_gap_eV": {"HSE06": 4.19, "DD-r²SCAN": 5.74, "r²SCAN": 3.02}, "gap_under_pressure_meV_per_GPa": {"HSE06": 46.3, "DD-r²SCAN": 44.7, "r²SCAN": 45.0, "G₀W₀": 53.8}, "dipole_to_add_per_unit_charge_for_the_conduction_band_in_HSE06_eV": [8.4, 7.8, 9.0, 0.0, -0.6, 0.0]}, "states": [{"charge": 1, "net_spin_μB": 3, "structure_in_HSE06": {"point_group_within_0.04_Å": "1", "in_words": "One Fe has 6 O at 1.74 to 1.96 Å, and lies on a site of Ga, which in the perfect crystal has 6 neighbours at a mean 2.00 Å. One Ca has 6 O at 2.14 to 2.35 Å and 1 Ga at 3.07 Å, and lies on a site of Ga, which in the perfect crystal has 6 neighbours at a mean 2.00 Å. The host's other largest moves are O by 0.42 Å and O by 0.32 Å. The largest moments, in μB, are 2.72 on Fe and 0.20 on O.", "nearest_atoms_Å": ["Fe 0.00 1.56 0.06", "Ca 0.00 -1.56 -0.06", "O 0.36 0.40 -1.17", "O 0.26 2.98 -1.06", "O -1.84 1.51 -0.27", "O -0.14 0.25 1.43", "O 1.83 1.58 0.62", "O -0.18 2.98 1.40", "O -2.13 -1.54 -0.35", "O 0.49 -3.32 -1.24", "O 2.06 -1.49 0.83", "O -0.12 -3.22 1.51", "Ga 0.01 -4.63 0.03"]}, "Bader_charges_and_volumes_in_HSE06": "Fe +2.05 e and 6.3 Å³; Ca +1.59 e and 10.5 Å³; the perfect host's Ga +2.01 e and 7.7 Å³; the perfect host's O -1.34 e and 12.4 Å³", "elastic_dipole_eV": {"HSE06": [8.4, 12.9, 7.3, -0.1, 0.7, -0.1], "DD-r²SCAN": [9.2, 14.8, 8.3, -0.1, 0.7, -0.1], "r²SCAN": [8.0, 12.5, 7.0, 0.1, 0.3, 0.0]}, "relaxation_volume_Å3": {"HSE06": 8.4, "DD-r²SCAN": 8.6, "r²SCAN": 8.0}, "relaxation_volume_with_the_Fermi_level_at_the_conduction_band_Å3": {"HSE06": 15.8, "DD-r²SCAN": 15.8, "r²SCAN": 15.2}, "slopes_of_the_formation_energy": {"meV_per_%_of_biaxial_strain": {"(0 0 1)": {"HSE06": -171, "DD-r²SCAN": -189, "r²SCAN": -161}}, "meV_per_%_of_strain_under_uniaxial_stress": {"[1 0 0]": {"HSE06": -25, "DD-r²SCAN": -24, "r²SCAN": -22}}}}, {"charge": 0, "net_spin_μB": 4, "structure_in_HSE06": {"point_group_within_0.04_Å": "1", "in_words": "One Ca has 6 O at 2.15 to 2.32 Å, 1 Ga at 3.08 Å and 1 Fe at 3.12 Å, and lies on a site of Ga, which in the perfect crystal has 6 neighbours at a mean 2.00 Å. One Fe has 6 O at 1.77 to 2.11 Å, and lies on a site of Ga, which in the perfect crystal has 6 neighbours at a mean 2.00 Å. The host's other largest moves are O by 0.40 Å and O by 0.31 Å. The largest moments, in μB, are 3.49 on Fe, 0.13 on O, 0.11 on O and 0.10 on O.", "nearest_atoms_Å": ["Ca 0.00 -1.56 -0.05", "Fe 0.00 1.56 0.05", "O 0.40 0.36 -1.19", "O 0.31 3.00 -1.10", "O -0.15 2.97 1.38", "O -0.12 0.21 1.45", "O -1.96 1.49 -0.32", "O 2.00 1.53 0.74", "O -2.13 -1.54 -0.36", "O 0.50 -3.33 -1.24", "O 2.08 -1.53 0.82", "O -0.10 -3.24 1.51", "Ga 0.03 -4.64 0.03"]}, "Bader_charges_and_volumes_in_HSE06": "Ca +1.59 e and 10.5 Å³; Fe +2.03 e and 6.8 Å³", "elastic_dipole_eV": {"HSE06": [14.5, 13.2, 9.1, -0.5, 1.3, -0.1], "DD-r²SCAN": [15.1, 15.0, 10.3, -0.6, 1.2, -0.1], "r²SCAN": [14.1, 13.3, 9.3, -0.5, 1.1, -0.1]}, "relaxation_volume_Å3": {"HSE06": 11.2, "DD-r²SCAN": 11.2, "r²SCAN": 11.2}, "slopes_of_the_formation_energy": {"meV_per_%_of_biaxial_strain": {"(0 0 1)": {"HSE06": -223, "DD-r²SCAN": -238, "r²SCAN": -217}}, "meV_per_%_of_strain_under_uniaxial_stress": {"[1 0 0]": {"HSE06": -81, "DD-r²SCAN": -79, "r²SCAN": -76}}}}, {"charge": -1, "net_spin_μB": 5, "structure_in_HSE06": {"point_group_within_0.04_Å": "1", "in_words": "One Ca has 6 O at 2.16 to 2.31 Å, 1 Fe at 3.08 Å and 1 Ga at 3.08 Å, and lies on a site of Ga, which in the perfect crystal has 6 neighbours at a mean 2.00 Å. One Fe has 6 O at 1.88 to 2.13 Å, and lies on a site of Ga, which in the perfect crystal has 6 neighbours at a mean 2.00 Å. The host's other largest moves are O by 0.32 Å and O by 0.31 Å. The largest moments, in μB, are 4.21 on Fe, 0.19 on O, 0.12 on O and 0.10 on O.", "nearest_atoms_Å": ["Ca -0.01 -1.54 -0.03", "Fe 0.01 1.54 0.03", "O 0.47 0.24 -1.25", "O 0.34 3.11 -1.12", "O -1.96 1.50 -0.31", "O -0.11 0.14 1.55", "O 1.96 1.55 0.76", "O -0.14 3.10 1.47", "O -2.15 -1.53 -0.35", "O 0.48 -3.32 -1.22", "O 2.08 -1.54 0.85", "O -0.12 -3.23 1.54", "Ga 0.01 -4.62 0.06"]}, "Bader_charges_and_volumes_in_HSE06": "Ca +1.58 e and 10.3 Å³; Fe +1.96 e and 7.5 Å³", "elastic_dipole_eV": {"HSE06": [16.0, 18.4, 15.5, 0.1, 0.7, 0.0], "DD-r²SCAN": [17.0, 20.1, 16.8, 0.1, 0.5, 0.0], "r²SCAN": [16.1, 18.3, 15.3, 0.2, 0.5, 0.1]}, "relaxation_volume_Å3": {"HSE06": 14.7, "DD-r²SCAN": 14.5, "r²SCAN": 14.7}, "relaxation_volume_with_the_Fermi_level_at_the_conduction_band_Å3": {"HSE06": 7.2, "DD-r²SCAN": 7.4, "r²SCAN": 7.4}, "slopes_of_the_formation_energy": {"meV_per_%_of_biaxial_strain": {"(0 0 1)": {"HSE06": -251, "DD-r²SCAN": -266, "r²SCAN": -249}}, "meV_per_%_of_strain_under_uniaxial_stress": {"[1 0 0]": {"HSE06": -59, "DD-r²SCAN": -60, "r²SCAN": -60}}}}], "levels": [{"transition": "(+1/0)", "above_the_valence_band_eV": {"HSE06": 0.61, "DD-r²SCAN": 0.94, "r²SCAN": 0.53}, "growth_of_its_distance_from_the_valence_band_meV_per_GPa": {"HSE06": 18, "DD-r²SCAN": 16, "r²SCAN": 20}, "growth_of_its_distance_from_the_conduction_band_meV_per_GPa": {"HSE06": 28, "DD-r²SCAN": 28, "r²SCAN": 25}}, {"transition": "(0/-1)", "above_the_valence_band_eV": {"HSE06": 1.28, "DD-r²SCAN": 1.62, "r²SCAN": 1.11}, "growth_of_its_distance_from_the_valence_band_meV_per_GPa": {"HSE06": 21, "DD-r²SCAN": 21, "r²SCAN": 22}, "growth_of_its_distance_from_the_conduction_band_meV_per_GPa": {"HSE06": 25, "DD-r²SCAN": 24, "r²SCAN": 23}}], "agreement_of_the_methods": "Each of the defect's volumes and slopes has 3 methods. Of the 15 that aren't close to zero, they agree on every sign, and their range is a median 7% of the largest size. They agree on the order of the charges' volumes.", "series_in_HSE06": {"hydrostatic_pressure": {"volume_change_%": [-1.5, 0.0, 1.5], "pressure_GPa": [2.8, 0.0, -2.63], "band_gap_eV": [4.316, 4.19, 4.065], "charge_+1": {"change_in_formation_energy_meV": [140, 0, -144], "the_same_at_the_conduction_band_meV": [266, 0, -269], "mean_distance_from_Fe_to_its_5_nearest_O_Å": [1.842, 1.85, 1.858], "mean_distance_from_Ca_to_its_6_nearest_O_Å": [2.236, 2.247, 2.258]}, "charge_0": {"change_in_formation_energy_meV": [189, 0, -192], "mean_distance_from_Ca_to_its_6_nearest_O_Å": [2.236, 2.247, 2.258], "mean_distance_from_Fe_to_its_4_nearest_O_Å": [1.878, 1.884, 1.891]}, "charge_-1": {"change_in_formation_energy_meV": [250, 0, -248], "mean_distance_from_Ca_to_its_6_nearest_O_Å": [2.231, 2.242, 2.254], "mean_distance_from_Fe_to_its_5_nearest_O_Å": [1.992, 2.001, 2.011]}, "(+1/0)_above_the_valence_band_eV": [0.661, 0.611, 0.564], "(0/-1)_above_the_valence_band_eV": [1.344, 1.284, 1.228]}, "biaxial_strain_on_(0 0 1)": {"strain_%": [-2.0, -1.0, 0.0, 1.0, 2.0], "stress_GPa": [-7.17, -3.62, 0.0, 3.62, 7.17], "volume_change_per_unit_strain": 1.39, "band_gap_eV": [4.386, 4.293, 4.19, 4.038, 3.861], "rise_of_the_valence_top_beyond_its_mean_slope_meV": [-2, -1, 0, 41, 98], "charge_+1": {"change_in_formation_energy_meV": [311, 163, 0, -135, -264], "the_same_at_the_conduction_band_meV": [506, 266, 0, -287, -594], "mean_distance_from_Fe_to_its_5_nearest_O_Å": [1.838, 1.844, 1.85, 1.857, 1.864], "mean_distance_from_Ca_to_its_6_nearest_O_Å": [2.221, 2.234, 2.247, 2.261, 2.275]}, "charge_0": {"change_in_formation_energy_meV": [416, 216, 0, -229, -469], "mean_distance_from_Ca_to_its_6_nearest_O_Å": [2.222, 2.234, 2.247, 2.26, 2.274], "mean_distance_from_Fe_to_its_4_nearest_O_Å": [1.876, 1.881, 1.884, 1.887, 1.889]}, "charge_-1": {"change_in_formation_energy_meV": [485, 248, 0, -296, -614], "mean_distance_from_Ca_to_its_6_nearest_O_Å": [2.22, 2.231, 2.242, 2.254, 2.267], "mean_distance_from_Fe_to_its_5_nearest_O_Å": [1.989, 1.995, 2.001, 2.009, 2.017]}, "(+1/0)_above_the_valence_band_eV": [0.717, 0.665, 0.611, 0.517, 0.407], "(0/-1)_above_the_valence_band_eV": [1.353, 1.316, 1.284, 1.217, 1.139]}, "uniaxial_stress_along_[1 0 0]": {"strain_%": [-1.0, 0.0, 1.0], "stress_GPa": [-1.6, 0.0, 1.59], "volume_change_per_unit_strain": 0.39, "band_gap_eV": [4.221, 4.19, 4.157], "charge_+1": {"change_in_formation_energy_meV": [24, 0, -24], "the_same_at_the_conduction_band_meV": [55, 0, -57], "mean_distance_from_Fe_to_its_5_nearest_O_Å": [1.848, 1.85, 1.853], "mean_distance_from_Ca_to_its_6_nearest_O_Å": [2.246, 2.247, 2.249]}, "charge_0": {"change_in_formation_energy_meV": [79, 0, -83], "mean_distance_from_Ca_to_its_6_nearest_O_Å": [2.245, 2.247, 2.249], "mean_distance_from_Fe_to_its_4_nearest_O_Å": [1.888, 1.884, 1.88]}, "charge_-1": {"change_in_formation_energy_meV": [60, 0, -61], "mean_distance_from_Ca_to_its_6_nearest_O_Å": [2.24, 2.242, 2.244], "mean_distance_from_Fe_to_its_5_nearest_O_Å": [1.999, 2.001, 2.004]}, "(+1/0)_above_the_valence_band_eV": [0.667, 0.611, 0.552], "(0/-1)_above_the_valence_band_eV": [1.264, 1.284, 1.305]}}, "run_times": ["HSE06 relaxation and search for lower states of the perfect supercell, in the DFT code (170 atoms): 29 s on one H200.", "HSE06 relaxation and search for lower states, in the DFT code, 3 runs (170 atoms): 34 to 36 s each on one H100.", "HSE06 relaxations and searches for lower states under strain of the perfect supercell, in the DFT code, 2 runs (170 atoms): 53 to 57 s each on one H200.", "HSE06 relaxations and searches for lower states under strain of the perfect supercell, in the DFT code (170 atoms): 91 s on one H100.", "HSE06 relaxations and searches for lower states under strain, in the DFT code, 3 runs (170 atoms): 185 to 253 s each on one H100.", "DD-r²SCAN relaxation and search for lower states of the perfect supercell, in the DFT code (170 atoms): 42 s on one H200.", "DD-r²SCAN relaxation and search for lower states, in the DFT code, 3 runs (170 atoms): 52 to 55 s each on one H100.", "r²SCAN relaxation and search for lower states of the perfect supercell, in the DFT code (170 atoms): 139 s on 8 vCPUs (AMD EPYC).", "r²SCAN relaxation and search for lower states, in the DFT code, 3 runs (170 atoms): 372 to 471 s each on 8 vCPUs (AMD EPYC 9755)."]}